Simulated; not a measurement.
{"material": "amorphous Si₇₅Al₂₅ oxynitride with 25% N", "family": "silicate, aluminate and oxynitride glasses", "design": {"Al": 25, "Mg": 0, "Sr": 0, "La": 0, "Y": 0, "Sc": 0, "Ta": 0, "Ti": 0, "nitrogen": 25}, "nominal_atomic_percent": {"Si": 28.12, "Al": 9.38, "O": 46.88, "N": 15.62}, "method": "One small cell of this glass, which a learned potential quenched from the melt. r²SCAN in the DFT code relaxed the atoms without spin, in a cell whose volume the potential had set, and HSE06 was run on the result. A gap lies between a cell's highest filled and lowest empty levels at Γ, so tail and defect states count. The formation energy is from the elements' crystals and O₂ and N₂ molecules, with no correction. The quench is many orders of magnitude faster than any real melt's, and the glass has no hydrogen or pores, so a deposited film may be denser or lighter. This composition may crystallise, unmix or lose nitrogen when it is really melted.", "check_against_measurements": "None of these values has been checked against measurements.", "atoms_in_the_cell": {"Al": 8, "N": 12, "O": 38, "Si": 22}, "shows_crystalline_order": false, "formation_energy_ev_per_atom": -2.417, "r2scan_gap_ev": 3.843, "hse06_gap_ev": 4.767, "relaxation": {"converged": true, "steps": 5, "energy_change_ev": -0.106, "largest_force_left_ev_per_angstrom": 0.031}, "structure_from_the_learned_potential": {"cubic_cell_side_angstrom": 10.092, "positions_angstrom": {"Al": [[3.889, 7.532, 6.915], [8.488, 5.414, 1.708], [5.891, 0.824, 1.195], [7.674, 0.431, 6.807], [9.929, 2.309, 7.725], [6.168, 6.64, 3.183], [2.648, 1.063, 8.31], [3.875, 8.881, 2.018]], "N": [[7.143, 0.095, 2.384], [2.463, 5.036, 9.413], [2.758, 2.325, 4.394], [9.805, 7.276, 5.187], [5.185, 9.258, 0.775], [0.356, 4.86, 8.052], [8.537, 4.756, 5.995], [5.253, 2.216, 2.358], [7.465, 3.918, 1.157], [5.926, 0.922, 7.243], [7.891, 9.819, 5.106], [3.217, 0.785, 6.568]], "O": [[1.366, 9.636, 4.924], [6.547, 1.937, 9.757], [1.635, 2.555, 8.382], [9.047, 5.301, 3.342], [5.872, 4.949, 2.994], [7.535, 2.344, 4.37], [8.375, 8.66, 0.247], [7.12, 7.299, 4.466], [0.938, 4.606, 4.949], [3.535, 0.186, 2.962], [9.155, 2.363, 9.329], [2.266, 7.484, 6.306], [1.984, 7.323, 3.723], [1.667, 9.923, 8.99], [4.689, 5.972, 7.048], [5.976, 3.811, 5.885], [6.349, 7.981, 8.749], [4.719, 4.122, 0.711], [3.414, 5.092, 4.298], [8.541, 6.769, 8.201], [4.84, 8.723, 6.097], [4.7, 6.593, 0.198], [2.974, 4.066, 6.64], [9.851, 5.593, 0.603], [7.302, 7.038, 1.824], [0.681, 1.735, 6.244], [2.542, 8.428, 1.0], [3.666, 8.187, 8.672], [4.994, 3.453, 8.172], [8.434, 9.436, 7.892], [2.832, 5.657, 1.82], [4.46, 7.346, 3.04], [1.091, 7.36, 9.214], [9.037, 8.515, 2.986], [5.34, 0.885, 4.639], [8.265, 2.211, 6.816], [7.711, 4.303, 8.544], [4.079, 1.329, 9.254]], "Si": [[1.324, 7.983, 5.093], [4.848, 4.408, 6.901], [4.781, 0.224, 6.195], [1.946, 4.129, 8.072], [8.449, 8.246, 4.535], [7.911, 8.679, 1.814], [2.16, 8.518, 9.549], [2.424, 3.956, 4.938], [7.567, 3.316, 5.715], [0.835, 5.796, 9.535], [5.856, 3.787, 1.866], [9.611, 5.521, 4.82], [3.709, 5.334, 0.474], [1.919, 1.01, 5.479], [5.06, 8.071, 9.708], [5.383, 1.889, 8.517], [4.152, 1.564, 3.498], [7.101, 0.761, 3.994], [7.826, 3.173, 9.764], [8.765, 5.238, 7.674], [7.979, 8.201, 8.798], [3.139, 6.322, 3.25]]}}, "structure_relaxed_by_dft": {"cubic_cell_side_angstrom": 10.092, "positions_angstrom": {"Al": [[3.898, 7.547, 6.92], [8.49, 5.42, 1.703], [5.891, 0.817, 1.219], [7.656, 0.401, 6.797], [9.927, 2.186, 7.75], [6.174, 6.639, 3.198], [2.665, 1.083, 8.324], [3.855, 8.892, 2.014]], "N": [[7.159, 0.092, 2.383], [2.448, 5.067, 9.401], [2.748, 2.309, 4.41], [9.815, 7.265, 5.188], [5.169, 9.267, 0.783], [0.358, 4.935, 8.048], [8.544, 4.745, 5.989], [5.252, 2.223, 2.364], [7.464, 3.92, 1.148], [5.925, 0.886, 7.274], [7.899, 9.802, 5.102], [3.221, 0.772, 6.59]], "O": [[1.394, 9.61, 4.933], [6.554, 1.958, 9.74], [1.618, 2.581, 8.358], [9.064, 5.284, 3.332], [5.875, 4.949, 3.0], [7.522, 2.336, 4.38], [8.377, 8.655, 0.252], [7.136, 7.279, 4.481], [0.942, 4.599, 4.955], [3.538, 0.183, 2.985], [9.165, 2.347, 9.338], [2.284, 7.454, 6.302], [1.985, 7.311, 3.716], [1.642, 9.953, 8.966], [4.719, 5.977, 7.046], [5.988, 3.81, 5.912], [6.339, 8.028, 8.736], [4.708, 4.135, 0.726], [3.401, 5.074, 4.268], [8.524, 6.782, 8.195], [4.842, 8.723, 6.072], [4.692, 6.61, 0.182], [2.971, 4.094, 6.627], [9.84, 5.613, 0.582], [7.293, 7.038, 1.832], [0.663, 1.651, 6.262], [2.528, 8.459, 0.985], [3.66, 8.229, 8.662], [4.968, 3.444, 8.176], [8.453, 9.449, 7.9], [2.826, 5.663, 1.802], [4.46, 7.343, 3.029], [1.075, 7.4, 9.202], [9.037, 8.485, 2.987], [5.328, 0.886, 4.65], [8.267, 2.183, 6.824], [7.735, 4.308, 8.54], [4.082, 1.332, 9.286]], "Si": [[1.341, 7.962, 5.097], [4.853, 4.414, 6.907], [4.782, 0.226, 6.199], [1.914, 4.163, 8.06], [8.456, 8.228, 4.531], [7.922, 8.666, 1.821], [2.148, 8.557, 9.535], [2.422, 3.95, 4.931], [7.575, 3.29, 5.73], [0.828, 5.836, 9.518], [5.858, 3.794, 1.865], [9.616, 5.516, 4.809], [3.705, 5.348, 0.459], [1.929, 0.981, 5.498], [5.049, 8.095, 9.705], [5.379, 1.879, 8.529], [4.15, 1.569, 3.507], [7.13, 0.744, 3.988], [7.839, 3.173, 9.759], [8.768, 5.251, 7.662], [7.968, 8.217, 8.802], [3.145, 6.319, 3.232]]}}, "run_times": ["a learned potential's quench at 7 K/ps in LAMMPS, 4 melts to a run, 4 runs (400 atoms): 4,167 to 4,818 s each on 4 vCPUs (AMD EPYC).", "a learned potential's quench of 6 small cells in LAMMPS (80 atoms): 400 s on 4 vCPUs (AMD EPYC).", "r²SCAN relaxation, 6 runs (80 atoms): 21 to 39 s each on 16 vCPUs (Intel Xeon).", "r²SCAN single point, 6 runs (80 atoms): 6 to 17 s each on 16 vCPUs (AMD EPYC, Intel Xeon).", "HSE06 single point, 6 runs (80 atoms): 17 to 21 s each on 16 vCPUs (Intel Xeon)."]}